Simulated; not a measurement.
{"material": "Fm-3m ScAs(100) on P2₁/m TiS₃(001)", "family": "metals on semiconductors and insulators", "design": {"substrate": "TiS3", "film": "ScAs", "fit": 1}, "method": "One abrupt interface between two stoichiometric slabs in vacuum, at 0 K, with the film strained to the substrate. Indices are on the axes of each space group's standard setting. Each crystal was relaxed beforehand in r²SCAN+rVV10 in VASP. The learned potential PET-MAD ranked its faces and endings, and with D3 chose the arrangement, and but for magnetic metals and some other magnets set the film's thinning and inner displacements and each slab's far face, which DFT holds as they are. r²SCAN+rVV10 in our DFT code (PAW, 480 eV, dipole correction) relaxed up to 6 Å on each side of the interface, and the same atoms of each slab alone, for up to three pairs of endings. The values are those of the pair with the highest work of separation less the cost of its two cuts, which is the potential's less what the bare slabs gain in DFT. Band edges are those of the unstrained bulk crystals in HSE06, plus any spin–orbit shift from r²SCAN in VASP, lined up by the atoms' potentials in each slab's middle, and followed to the interface along any field there.", "check_against_measurements": {"summary": "The barriers were compared with published measurements on 249 pairs, whatever face was measured and with a pair's two barriers related by its measured gap, and were 0.45 eV off for electrons and 0.53 for holes (root mean square), with the largest misses on wide gaps. Their differences between two substrates under one metal beat predicting none, though for electrons only narrowly without the gaps of over 5 eV, but those between two metals on one substrate didn't: they were 0.44 eV off against 0.38, though 70% of those measured at 0.2 eV or more had the right sign. The works were compared with those of 62 pairs, mostly from liquid drops on ceramics or glass and then raised by 28% (the median by which the solid metals' calculated surface energies exceed their liquids' measured surface tensions), and were 0.76 J/m² too high on average, most of all on nitrides, SiC and diamond, and their differences were worse than predicting none (1.04 against 0.54 J/m²). The dipole is unchecked. Where two metals' barriers were calculated to differ by 0.65 eV or more, the measured difference was typically a third of that, so a ranking of metals is the calculation's, and may not hold in real contacts. The 25 electron barriers that were calculated at 0.6 eV or less, with 1.5 eV or more for holes, were 0.5 eV too low on average. About a fifth of the library was added after this comparison: most of its magnets, ordered alloys and semimetals, every crystal of over 24 atoms, and those with Pr, Nd or a noble gas. Eleven electron barriers with those metals, seven of them Cr's, were then 0.77 eV off, or 0.43 without Cr on BN, which was 2.2 eV too low. Three more were stopped unfinished.", "properties": {"electron barrier": {"bar": "missed, with an error in a change of substrate of 0.63 eV, against a bar of 0.40 and 1.31 for predicting no change", "least_change_taken_as_resolved": "0.65 eV"}, "hole barrier": {"bar": "missed, with an error in a change of substrate of 0.80 eV, against a bar of 0.40 and 1.71 for predicting no change", "least_change_taken_as_resolved": "0.8 eV"}}, "failed": {"a barrier's change between two metals on one substrate": "an error of 0.44 eV, against a bar of 0.40 and 0.38 for predicting no change", "work of separation": "an error in a change of 1.04 J/m², against a bar of 0.45 and 0.54 for predicting no change"}}, "known_limit": "Against measurements of liquid metals on crystals with a gap, this method's works of separation did worse than predicting no change. They are those of ideal, clean faces, and can be many times the measured ones, above all on diamond, SiC and nitrides.", "warnings": ["Nothing tests how far the two crystals would react in time, or whether this interface could be grown. Other faces, endings or oxygen contents can give very different values."], "caution": "Some of these results are doubtful; see the notes after them.", "substrate": {"formula": "TiS3", "space_group": "P2_1/m", "lattice_lengths_A": [4.988, 3.403, 8.81], "face": "(001)", "cells_in_the_ending": 1, "outer_planes_before_relaxing": "S₂, Ti at 1.5 Å, S at 2.4 Å", "on_the_relaxed_bare_face": "each element's outermost atom lies at a depth of 0.0 Å for S and 1.5 Å for Ti", "hse06_gap_eV": 1.09, "r2scan_rvv10_gap_without_spin_orbit_coupling_eV": 0.49, "spin_orbit_coupling_included": false, "bare_ionisation_energy_eV": 5.85, "bare_electron_affinity_eV": 4.76}, "film": {"formula": "ScAs", "space_group": "Fm-3m", "lattice_lengths_A": [5.47, 5.47, 5.47], "face": "(100)", "cells_in_the_ending": 1, "outer_planes_before_relaxing": "ScAs, ScAs at 2.7 Å", "on_the_relaxed_bare_face": "each element's outermost atom lies at a depth of 0.0 Å for As and 0.2 Å for Sc", "note": "The lattice lengths are the unstrained crystal's, and the bare levels the strained film's.", "bare_work_function_eV": 4.35}, "fit": "6 cells of ScAs(100) on 5 of TiS₃(001), with [01-3] along [120], in 84.9 Å² and 180 atoms; the film is strained by −1.6% and −3.9% in the plane and +1.3% along its normal", "values": {"electron_barrier_eV": 0.2, "hole_barrier_eV": 0.88, "work_of_separation_J_per_m2": 0.43, "shortest_distance_across_A": 3.11, "interface_dipole_eV": -0.61}, "standard_errors": {"electron_barrier_eV": 0.2, "hole_barrier_eV": 0.2, "interface_dipole_eV": 0.2}, "definitions": {"electron_barrier_eV": "The substrate's conduction edge less the Fermi level.", "hole_barrier_eV": "The Fermi level less the substrate's valence edge.", "work_of_separation_J_per_m2": "The energy to part the interface into two relaxed slabs, with the film still strained.", "shortest_distance_across_A": "The shortest distance between an atom of the substrate and one of the film.", "interface_dipole_eV": "How far joining raises the film's levels against the substrate's, from where a common vacuum level puts them.", "standard_errors": "Rough allowances for tied endings, a field in a slab, charge in r²SCAN's bands or a semimetal's gap on the k-mesh. They aren't statistical, and leave out the method's own error."}, "search": ["the learned potential PET-MAD, with D3's dispersion, relaxed 32 placings, and has a work of separation of 0.55 J/m² for this one", "TiS₃ ends, before relaxing and in one cell of its face, in S₂, Ti at 1.5 Å, S at 2.4 Å", "ScAs ends, before relaxing and in one cell of its face, in ScAs, ScAs at 2.7 Å"], "other_endings": [], "bonding": "shortest distance across 3.11 Å (Sc–S, the film's atom first); contacts within 1.17 times their covalent radii and 0.7 Å of both atoms' shortest: Sc–S 4.7 per nm² at 3.11–3.14 Å", "structure": {"cell_A": [[-6.806, 4.988, 0.0], [-3.403, -9.976, 0.0], [0.0, 0.0, 50.4]], "symbols": "S S Ti S S Ti S S S S Ti S S Ti S S S S Ti S S Ti S S S S Ti S S Ti S S S S Ti S S Ti S S S S Ti S S Ti S S S S Ti S S Ti S S S S Ti S S Ti S S S S Ti S S Ti S S S S Ti S S Ti S S S S Ti S S Ti S S S S Ti S S Ti S S S S Ti S S Ti S S S S Ti S S Ti S S S S Ti S S Ti S S Sc As Sc As Sc As Sc As Sc As Sc As Sc As Sc As Sc As Sc As Sc As Sc As Sc As Sc As Sc As Sc As Sc As Sc As Sc As Sc As Sc As Sc As Sc As Sc As Sc As Sc As Sc As Sc As Sc As Sc As", "substrate_atoms": 120, "positions_from_the_learned_potential_A": [[-5.95, -0.11, 6.5], [-5.96, -3.07, 6.51], [-4.25, -4.08, 8.0], [-4.25, -1.59, 8.9], [-5.95, -4.09, 9.77], [-5.96, -1.59, 10.66], [-4.25, -2.62, 12.15], [-4.25, -0.59, 12.18], [-5.96, -3.96, 15.21], [-5.96, -1.93, 15.24], [-4.25, -2.95, 16.73], [-4.25, -0.46, 17.63], [-5.96, -2.95, 18.5], [-5.96, -0.46, 19.4], [-4.25, -1.48, 20.89], [-4.25, -4.44, 20.92], [-5.96, -2.82, 23.95], [-5.96, -0.79, 23.98], [-4.25, -1.82, 25.47], [-4.25, -4.34, 26.38], [-5.96, -1.83, 27.23], [-5.95, -4.31, 28.12], [-4.32, -0.34, 29.58], [-4.32, -3.23, 29.57], [-9.35, -5.1, 6.5], [-5.96, 1.92, 6.51], [-4.25, 0.9, 8.0], [-7.66, -6.58, 8.9], [-5.95, 0.9, 9.77], [-5.96, 3.39, 10.66], [-4.25, 2.37, 12.15], [-7.66, -5.58, 12.18], [-5.96, 1.03, 15.21], [-5.96, 3.06, 15.24], [-4.25, 2.03, 16.73], [-7.66, -5.44, 17.63], [-5.96, 2.03, 18.5], [-9.36, -5.44, 19.4], [-7.66, -6.47, 20.89], [-4.25, 0.55, 20.92], [-5.96, 2.17, 23.95], [-5.96, 4.2, 23.98], [-7.66, -6.8, 25.47], [-4.25, 0.68, 26.32], [-5.97, 3.17, 27.24], [-5.93, 0.71, 28.09], [-7.59, -5.4, 29.56], [-4.18, 1.69, 29.58], [-2.55, -0.11, 6.5], [-2.56, -3.07, 6.51], [-7.66, 0.9, 8.0], [-0.85, -1.59, 8.9], [-2.55, -4.09, 9.77], [-2.55, -1.59, 10.66], [-7.66, 2.37, 12.15], [-0.85, -0.59, 12.18], [-2.55, -3.96, 15.21], [-2.55, -1.93, 15.24], [-7.66, 2.03, 16.73], [-0.85, -0.46, 17.63], [-2.55, -2.95, 18.5], [-2.55, -0.46, 19.4], [-0.85, -1.48, 20.89], [-7.66, 0.55, 20.92], [-2.55, -2.82, 23.95], [-2.55, -0.79, 23.98], [-0.85, -1.82, 25.47], [-7.66, 0.7, 26.35], [-2.53, -1.83, 27.24], [-2.53, -4.27, 28.13], [-0.97, -0.25, 29.82], [-7.53, 1.59, 29.84], [-5.95, -5.1, 6.5], [-5.96, -8.06, 6.51], [-4.25, -9.07, 8.0], [-4.25, -6.58, 8.9], [-2.55, 0.9, 9.77], [-5.96, -6.58, 10.66], [-4.25, -7.61, 12.15], [-4.25, -5.58, 12.18], [-2.55, 1.03, 15.21], [-5.96, -6.92, 15.24], [-4.25, -7.94, 16.73], [-4.25, -5.44, 17.63], [-5.96, -7.94, 18.5], [-5.96, -5.44, 19.4], [-4.25, -6.47, 20.89], [-0.85, 0.55, 20.92], [-5.96, -7.81, 23.95], [-5.96, -5.78, 23.98], [-4.25, -6.8, 25.47], [-4.24, -9.32, 26.35], [-5.95, -6.8, 27.23], [-2.57, 0.64, 28.09], [-4.09, -5.24, 29.85], [-4.28, -8.22, 29.41], [-2.55, -5.1, 6.5], [-9.36, -3.07, 6.51], [-7.66, -4.08, 8.0], [-7.66, -1.59, 8.9], [-9.36, -4.09, 9.77], [-2.55, -6.58, 10.66], [-7.66, -2.62, 12.15], [-7.66, -0.59, 12.18], [-9.36, -3.96, 15.21], [-2.55, -6.92, 15.24], [-7.66, -2.95, 16.73], [-7.66, -0.46, 17.63], [-9.36, -2.95, 18.5], [-2.55, -5.44, 19.4], [-7.66, -1.48, 20.89], [-7.66, -4.44, 20.92], [-9.36, -2.82, 23.95], [-2.55, -5.78, 23.98], [-7.66, -1.82, 25.47], [-7.66, -4.28, 26.38], [-2.55, -6.81, 27.24], [-9.37, -4.36, 28.13], [-7.62, -0.41, 29.41], [-7.82, -3.4, 29.86], [-3.4, -5.16, 43.69], [-5.95, -4.33, 43.9], [-5.95, -4.33, 41.05], [-3.41, -5.16, 41.03], [-3.41, -5.16, 38.28], [-5.96, -4.33, 38.28], [-5.96, -4.33, 35.51], [-3.41, -5.16, 35.51], [-3.44, -5.17, 32.71], [-5.96, -4.33, 32.81], [-1.7, -0.17, 43.69], [-4.25, 0.66, 43.9], [-4.25, 0.66, 41.05], [-1.7, -0.17, 41.03], [-1.7, -0.18, 38.28], [-4.26, 0.66, 38.28], [-4.26, 0.66, 35.53], [-1.7, -0.17, 35.51], [-1.67, -0.18, 32.73], [-4.25, 0.66, 32.84], [-6.81, -6.82, 43.69], [-5.95, 3.98, 43.9], [-5.95, 3.98, 41.05], [-6.81, -6.83, 41.03], [-6.81, -6.83, 38.28], [-5.96, 3.98, 38.28], [-5.96, 3.98, 35.49], [-6.81, -6.82, 35.53], [-6.81, -6.84, 32.81], [-5.93, 3.97, 32.74], [-8.51, -3.5, 43.69], [-4.25, -7.66, 43.9], [-4.25, -7.66, 41.05], [-8.51, -3.5, 41.03], [-8.51, -3.5, 38.28], [-4.26, -7.66, 38.28], [-4.25, -7.66, 35.5], [-8.51, -3.5, 35.51], [-8.47, -3.49, 32.72], [-4.25, -7.66, 32.76], [-5.11, -1.83, 43.69], [-7.66, -1.0, 43.9], [-7.66, -1.01, 41.05], [-5.11, -1.84, 41.03], [-5.11, -1.84, 38.28], [-7.66, -1.01, 38.28], [-7.67, -1.0, 35.5], [-5.11, -1.84, 35.53], [-5.1, -1.82, 32.82], [-7.66, -1.0, 32.76], [-6.81, 1.49, 43.69], [-2.55, -2.67, 43.9], [-2.55, -2.67, 41.05], [-6.81, 1.49, 41.03], [-6.81, 1.49, 38.28], [-2.55, -2.67, 38.28], [-2.55, -2.67, 35.5], [-6.82, 1.49, 35.51], [-6.83, 1.5, 32.72], [-2.58, -2.66, 32.74]], "relaxed_positions_A": [[-5.95, -0.11, 6.5], [-5.96, -3.07, 6.51], [-4.25, -4.08, 8.0], [-4.25, -1.59, 8.9], [-5.95, -4.09, 9.77], [-5.96, -1.59, 10.66], [-4.25, -2.62, 12.15], [-4.25, -0.59, 12.18], [-5.96, -3.96, 15.21], [-5.96, -1.93, 15.24], [-4.25, -2.95, 16.73], [-4.25, -0.46, 17.63], [-5.96, -2.95, 18.5], [-5.96, -0.46, 19.4], [-4.25, -1.48, 20.89], [-4.25, -4.44, 20.92], [-5.96, -2.82, 23.95], [-5.96, -0.79, 23.98], [-4.25, -1.82, 25.47], [-4.25, -4.33, 26.38], [-5.95, -1.83, 27.24], [-5.96, -4.31, 28.15], [-4.3, -0.34, 29.6], [-4.3, -3.23, 29.58], [-9.35, -5.1, 6.5], [-5.96, 1.92, 6.51], [-4.25, 0.9, 8.0], [-7.66, -6.58, 8.9], [-5.95, 0.9, 9.77], [-5.96, 3.39, 10.66], [-4.25, 2.37, 12.15], [-7.66, -5.58, 12.18], [-5.96, 1.03, 15.21], [-5.96, 3.06, 15.24], [-4.25, 2.03, 16.73], [-7.66, -5.44, 17.63], [-5.96, 2.03, 18.5], [-9.36, -5.44, 19.4], [-7.66, -6.47, 20.89], [-4.25, 0.55, 20.92], [-5.96, 2.17, 23.95], [-5.96, 4.2, 23.98], [-7.66, -6.8, 25.47], [-4.25, 0.68, 26.33], [-5.97, 3.17, 27.25], [-5.94, 0.69, 28.1], [-7.61, -5.39, 29.57], [-4.2, 1.69, 29.6], [-2.55, -0.11, 6.5], [-2.56, -3.07, 6.51], [-7.66, 0.9, 8.0], [-0.85, -1.59, 8.9], [-2.55, -4.09, 9.77], [-2.55, -1.59, 10.66], [-7.66, 2.37, 12.15], [-0.85, -0.59, 12.18], [-2.55, -3.96, 15.21], [-2.55, -1.93, 15.24], [-7.66, 2.03, 16.73], [-0.85, -0.46, 17.63], [-2.55, -2.95, 18.5], [-2.55, -0.46, 19.4], [-0.85, -1.48, 20.89], [-7.66, 0.55, 20.92], [-2.55, -2.82, 23.95], [-2.55, -0.79, 23.98], [-0.85, -1.82, 25.47], [-7.67, 0.7, 26.35], [-2.54, -1.82, 27.25], [-2.54, -4.27, 28.14], [-0.95, -0.26, 29.8], [-7.56, 1.61, 29.8], [-5.95, -5.1, 6.5], [-5.96, -8.06, 6.51], [-4.25, -9.07, 8.0], [-4.25, -6.58, 8.9], [-2.55, 0.9, 9.77], [-5.96, -6.58, 10.66], [-4.25, -7.61, 12.15], [-4.25, -5.58, 12.18], [-2.55, 1.03, 15.21], [-5.96, -6.92, 15.24], [-4.25, -7.94, 16.73], [-4.25, -5.44, 17.63], [-5.96, -7.94, 18.5], [-5.96, -5.44, 19.4], [-4.25, -6.47, 20.89], [-0.85, 0.55, 20.92], [-5.96, -7.81, 23.95], [-5.96, -5.78, 23.98], [-4.25, -6.8, 25.47], [-4.24, -9.32, 26.35], [-5.95, -6.8, 27.24], [-2.57, 0.66, 28.1], [-4.15, -5.25, 29.81], [-4.27, -8.22, 29.46], [-2.55, -5.1, 6.5], [-9.36, -3.07, 6.51], [-7.66, -4.08, 8.0], [-7.66, -1.59, 8.9], [-9.36, -4.09, 9.77], [-2.55, -6.58, 10.66], [-7.66, -2.62, 12.15], [-7.66, -0.59, 12.18], [-9.36, -3.96, 15.21], [-2.55, -6.92, 15.24], [-7.66, -2.95, 16.73], [-7.66, -0.46, 17.63], [-9.36, -2.95, 18.5], [-2.55, -5.44, 19.4], [-7.66, -1.48, 20.89], [-7.66, -4.44, 20.92], [-9.36, -2.82, 23.95], [-2.55, -5.78, 23.98], [-7.66, -1.82, 25.47], [-7.66, -4.29, 26.38], [-2.55, -6.81, 27.25], [-9.37, -4.35, 28.14], [-7.64, -0.4, 29.46], [-7.76, -3.37, 29.81], [-3.4, -5.15, 43.72], [-5.96, -4.32, 43.93], [-5.96, -4.33, 41.08], [-3.41, -5.16, 41.06], [-3.41, -5.16, 38.31], [-5.96, -4.33, 38.31], [-5.96, -4.33, 35.55], [-3.41, -5.16, 35.56], [-3.43, -5.17, 32.83], [-5.96, -4.33, 32.79], [-1.7, -0.17, 43.72], [-4.25, 0.66, 43.93], [-4.25, 0.66, 41.08], [-1.7, -0.17, 41.06], [-1.7, -0.17, 38.31], [-4.26, 0.66, 38.31], [-4.26, 0.66, 35.56], [-1.7, -0.17, 35.56], [-1.69, -0.19, 32.84], [-4.26, 0.66, 32.82], [-6.81, -6.82, 43.72], [-5.96, 3.99, 43.93], [-5.96, 3.99, 41.08], [-6.81, -6.82, 41.06], [-6.81, -6.82, 38.31], [-5.96, 3.99, 38.31], [-5.96, 3.99, 35.54], [-6.81, -6.82, 35.58], [-6.82, -6.83, 32.88], [-5.94, 3.99, 32.75], [-8.51, -3.49, 43.72], [-4.25, -7.65, 43.93], [-4.25, -7.65, 41.08], [-8.51, -3.49, 41.06], [-8.51, -3.5, 38.31], [-4.26, -7.65, 38.31], [-4.25, -7.65, 35.54], [-8.51, -3.5, 35.56], [-8.49, -3.48, 32.84], [-4.26, -7.66, 32.75], [-5.11, -1.83, 43.72], [-7.66, -1.0, 43.93], [-7.66, -1.0, 41.08], [-5.11, -1.83, 41.06], [-5.11, -1.83, 38.31], [-7.66, -1.0, 38.31], [-7.66, -1.0, 35.54], [-5.11, -1.83, 35.58], [-5.1, -1.83, 32.88], [-7.66, -0.99, 32.75], [-6.81, 1.5, 43.72], [-2.55, -2.66, 43.93], [-2.55, -2.66, 41.08], [-6.81, 1.49, 41.06], [-6.81, 1.49, 38.31], [-2.56, -2.67, 38.31], [-2.55, -2.67, 35.54], [-6.81, 1.49, 35.56], [-6.83, 1.51, 32.84], [-2.57, -2.67, 32.75]], "largest_force_eV_per_A": 0.009}, "notes_on_the_results": {"warnings": ["The Fermi level has reached r²SCAN's own conduction band, whose carriers hold it back, so the barriers are less sure. The edges are read just behind the relaxed atoms.", "ScAs has few states at its Fermi level, which its faces, strain or doping can therefore move, and it's calculated without spin–orbit coupling."]}, "run_times": ["structure search with the learned potential PET-MAD and D3 (180 atoms): 255 s on 16 vCPUs (AMD EPYC).", "r²SCAN+rVV10 potentials and edges of a bulk crystal in our DFT code (8 atoms): 4 s on 16 vCPUs (AMD EPYC).", "HSE06 band edges of a bulk crystal in our DFT code (8 atoms): 6 s on 16 vCPUs (AMD EPYC).", "r²SCAN+rVV10 relaxation of a slab in our DFT code, 3 runs (60 to 180 atoms): 46 to 398 s each on 16 vCPUs (Intel Xeon).", "r²SCAN+rVV10 single point of a slab in our DFT code, 2 runs (120 to 180 atoms): 156 to 480 s each on 60 vCPUs (Intel Xeon).", "r²SCAN+rVV10 single point of a slab in our DFT code (60 atoms): 117 s on 16 vCPUs (AMD EPYC)."]}